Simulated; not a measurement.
{"material": "P6₃mc CdS(11-20) on Pnma BiCuS₂(001)", "family": "junctions of semiconductors and insulators", "design": {"substrate": "BiCuS2", "film": "CdS", "fit": 1}, "method": "One abrupt interface between two stoichiometric slabs in vacuum, at 0 K, with the film strained to the substrate. Indices are on the axes of each space group's standard setting. Each crystal was relaxed beforehand in r²SCAN+rVV10 in VASP. The learned potential PET-MAD ranked its faces and endings, and with D3 chose the arrangement, and but for magnetic metals and some other magnets set the film's thinning and inner displacements and each slab's far face, which DFT holds as they are. r²SCAN+rVV10 in our DFT code (PAW, 480 eV, dipole correction) relaxed up to 6 Å on each side of the interface, and the same atoms of each slab alone, for up to three pairs of endings. The values are those of the pair with the highest work of separation less the cost of its two cuts, which is the potential's less what the bare slabs gain in DFT. Band edges are those of the unstrained bulk crystals in HSE06, plus any spin–orbit shift, lined up by the atoms' potentials in each slab's middle, and followed to the interface along any field there. The spin–orbit shifts of BiCuS₂ are HSE06's own, on that build. They're how far the whole zone's edges move, against the mean potential, when the coupling is turned on. The spin–orbit shifts of CdS are from r²SCAN in VASP.", "check_against_measurements": {"summary": "The valence offsets were compared with published measurements on 103 pairs, whatever face was measured, and the conduction offsets on 40, many of them derived from measured gaps. They were 0.91 and 0.93 eV off (root mean square). Half of the valence offsets were within 0.38 eV, but 19 missed by over 1 eV, and the worst by 3.9 eV. Sorted afterwards, those with a face that is said to be made neutral by a partly filled plane, or with a warning of a field, did no better than predicting no change, and those with a gap of over 6 eV were about 1.2 eV off. The work and the dipole are unchecked. About a fifth of the library was added after this comparison: most of its magnets, ordered alloys and semimetals, every crystal of over 24 atoms, and those with Pr, Nd or a noble gas.", "properties": {"valence offset": {"bar": "missed, with a mean error in a change of 0.92 eV, against a bar of 0.35 and 1.76 for predicting no change", "least_change_taken_as_resolved": "0.95 eV"}, "conduction offset": {"bar": "missed, with a mean error in a change of 0.70 eV, against a bar of 0.35 and 1.42 for predicting no change", "least_change_taken_as_resolved": "0.95 eV"}}}, "warnings": ["Nothing tests how far the two crystals would react in time, or whether this interface could be grown. Other faces, endings or oxygen contents can give very different values."], "caution": "Some of these results are doubtful; see the notes after them.", "substrate": {"formula": "BiCuS2", "space_group": "Pnma", "lattice_lengths_A": [6.179, 3.892, 14.384], "face": "(001)", "cells_in_the_ending": 1, "outer_planes_before_relaxing": "CuS, S at 1.2 Å, Bi at 1.7 Å", "on_the_relaxed_bare_face": "each element's outermost atom lies at a depth of 0.0 Å for S, 0.7 Å for Cu and 1.7 Å for Bi", "hse06_gap_eV": 1.08, "r2scan_rvv10_gap_without_spin_orbit_coupling_eV": 0.73, "spin_orbit_coupling_included": true, "bare_ionisation_energy_eV": 6.01, "bare_electron_affinity_eV": 4.93}, "film": {"formula": "CdS", "space_group": "P6_3mc", "lattice_lengths_A": [4.149, 4.149, 6.761], "face": "(11-20)", "cells_in_the_ending": 1, "outer_planes_before_relaxing": "Cd₂S₂, Cd₂S₂ at 2.1 Å", "on_the_relaxed_bare_face": "each element's outermost atom lies at a depth of 0.0 Å for S and 0.6 Å for Cd", "note": "The lattice lengths are the unstrained crystal's, and the bare levels the strained film's.", "hse06_gap_eV": 2.19, "r2scan_rvv10_gap_without_spin_orbit_coupling_eV": 1.59, "spin_orbit_coupling_included": true, "bare_ionisation_energy_eV": 6.67, "bare_electron_affinity_eV": 4.48}, "fit": "2 cells of CdS(11-20) on 4 of BiCuS₂(001), with [1-100] along [1-10], in 96.2 Å² and 200 atoms; the film is strained by +3.8% and −4.7% in the plane and +0.5% along its normal", "values": {"valence_offset_eV": -0.76, "conduction_offset_eV": 0.35, "work_of_separation_J_per_m2": 0.35, "shortest_distance_across_A": 2.35, "interface_dipole_eV": -0.1, "alignment": "straddling (type I), with the lower conduction edge in BiCuS₂ and the higher valence edge in BiCuS₂"}, "standard_errors": {}, "definitions": {"valence_offset_eV": "The film's valence edge less the substrate's.", "conduction_offset_eV": "The film's conduction edge less the substrate's.", "work_of_separation_J_per_m2": "The energy to part the interface into two relaxed slabs, with the film still strained.", "shortest_distance_across_A": "The shortest distance between an atom of the substrate and one of the film.", "interface_dipole_eV": "How far joining raises the film's levels against the substrate's, from where a common vacuum level puts them."}, "search": ["the learned potential PET-MAD, with D3's dispersion, relaxed 32 placings, and has a work of separation of 0.36 J/m² for this one", "BiCuS₂ ends, before relaxing and in one cell of its face, in CuS, S at 1.2 Å, Bi at 1.7 Å", "CdS ends, before relaxing and in one cell of its face, in Cd₂S₂, Cd₂S₂ at 2.1 Å"], "other_endings": [], "bonding": "shortest distance across 2.35 Å (S–Cu, the film's atom first); contacts within 1.17 times their covalent radii and 0.7 Å of both atoms' shortest: S–Cu 2.1 per nm² at 2.35–2.43 Å, Cd–S 1.0 per nm² at 2.74 Å", "structure": {"cell_A": [[3.892, 6.179, 0.0], [-11.675, 6.179, 0.0], [0.0, 0.0, 60.48]], "symbols": "S Cu S Bi Bi S Cu S S Cu S Bi Bi S Cu S S Cu S Bi Bi S Cu S S Cu S Bi Bi S Cu S S Cu S Bi Bi S Cu S S Cu S Bi Bi S Cu S S Cu S Bi Bi S Cu S S Cu S Bi Bi S Cu S S Cu S Bi Bi S Cu S S Cu S Bi Bi S Cu S S Cu S Bi Bi S Cu S S Cu S Bi Bi S Cu S S Cu S Bi Bi S Cu S S Cu S Bi Bi S Cu S S Cu S Bi Bi S Cu S S Cu S Bi Bi S Cu S Cd Cd S S Cd Cd S S Cd Cd S S Cd Cd S S Cd Cd S S Cd Cd S S Cd Cd S S Cd Cd S S Cd Cd S S Cd Cd S S Cd Cd S S Cd Cd S S Cd Cd S S Cd Cd S S Cd Cd S S Cd Cd S S Cd Cd S S Cd Cd S S", "substrate_atoms": 128, "positions_from_the_learned_potential_A": [[-8.76, 5.33, 7.19], [-4.86, 7.44, 7.88], [-6.81, 8.42, 8.36], [-6.81, 10.94, 8.89], [-4.87, 7.65, 10.86], [-4.86, 10.16, 11.34], [-6.81, 10.84, 12.4], [-6.81, 6.93, 12.52], [-6.81, 10.02, 14.53], [-6.81, 7.75, 14.65], [-4.86, 7.03, 15.7], [-4.86, 10.7, 16.23], [-6.81, 7.84, 18.01], [-6.81, 11.5, 18.54], [-4.86, 10.79, 19.59], [-4.86, 8.51, 19.71], [-8.76, 5.42, 21.72], [-4.86, 7.7, 21.84], [-6.81, 8.41, 22.89], [-6.81, 10.93, 23.42], [-4.86, 7.61, 25.2], [-4.86, 10.12, 25.73], [-6.81, 10.84, 26.78], [-6.81, 6.93, 26.9], [-6.81, 10.02, 28.92], [-6.81, 7.75, 29.03], [-4.86, 7.05, 30.06], [-4.87, 10.71, 30.64], [-6.85, 7.92, 32.43], [-6.83, 11.51, 32.96], [-4.91, 10.8, 34.06], [-4.99, 8.52, 34.14], [-4.86, 5.33, 7.19], [-0.97, 7.44, 7.88], [-2.92, 8.42, 8.36], [-6.81, 4.76, 8.89], [-0.98, 7.65, 10.86], [-4.86, 3.98, 11.34], [-6.81, 4.66, 12.4], [-2.92, 6.93, 12.52], [-6.81, 3.84, 14.53], [-2.92, 7.75, 14.65], [-0.97, 7.03, 15.7], [-4.86, 4.52, 16.23], [-2.92, 7.84, 18.01], [-6.81, 5.32, 18.54], [-4.86, 4.61, 19.59], [-0.97, 8.51, 19.71], [-4.86, 5.42, 21.72], [-0.97, 7.7, 21.84], [-2.92, 8.41, 22.89], [-6.81, 4.75, 23.42], [-0.97, 7.61, 25.2], [-4.86, 3.94, 25.73], [-6.81, 4.66, 26.78], [-2.92, 6.93, 26.9], [-6.81, 3.84, 28.92], [-2.92, 7.75, 29.03], [-0.97, 7.08, 30.11], [-4.88, 4.56, 30.56], [-3.0, 7.87, 32.5], [-6.89, 5.37, 32.94], [-4.92, 4.48, 33.5], [-0.97, 8.5, 34.04], [2.92, 5.33, 7.19], [-8.75, 7.44, 7.88], [0.98, 2.24, 8.36], [0.97, 4.76, 8.89], [-8.76, 7.65, 10.86], [-8.76, 10.16, 11.34], [0.97, 4.66, 12.4], [-10.7, 6.93, 12.52], [0.97, 3.84, 14.53], [0.97, 1.57, 14.65], [-8.76, 7.03, 15.7], [-8.76, 10.7, 16.23], [0.97, 1.66, 18.01], [0.97, 5.32, 18.54], [-8.76, 10.79, 19.59], [-8.76, 8.51, 19.71], [2.92, 5.42, 21.72], [-8.76, 7.7, 21.84], [0.97, 2.24, 22.89], [0.97, 4.75, 23.42], [-8.76, 7.61, 25.2], [-8.76, 10.12, 25.73], [0.97, 4.66, 26.78], [-10.7, 6.93, 26.9], [0.97, 3.84, 28.92], [0.97, 1.57, 29.03], [-8.76, 7.0, 30.0], [-8.73, 10.72, 30.64], [-10.61, 7.85, 32.36], [1.05, 5.39, 33.0], [-8.75, 10.72, 34.07], [-8.76, 8.45, 34.13], [-0.97, 5.33, 7.19], [-0.97, 1.26, 7.88], [-2.92, 2.24, 8.36], [-2.92, 4.76, 8.89], [-0.98, 1.47, 10.86], [-0.97, 3.98, 11.34], [-2.92, 4.66, 12.4], [0.97, 6.93, 12.52], [-2.92, 3.84, 14.53], [-2.92, 1.57, 14.65], [-0.97, 0.85, 15.7], [-0.97, 4.52, 16.23], [-2.92, 1.66, 18.01], [-2.92, 5.32, 18.54], [-0.97, 4.61, 19.59], [-0.97, 2.34, 19.71], [-0.97, 5.42, 21.72], [-0.97, 1.52, 21.84], [-2.92, 2.24, 22.89], [-2.92, 4.75, 23.42], [-0.97, 1.43, 25.2], [-0.97, 3.94, 25.73], [-2.92, 4.66, 26.78], [0.97, 6.93, 26.9], [-2.92, 3.84, 28.92], [-2.92, 1.57, 29.03], [-0.97, 0.85, 30.05], [-0.96, 4.55, 30.56], [-2.89, 1.7, 32.39], [-2.93, 5.42, 33.24], [-0.94, 4.5, 33.53], [-0.82, 2.32, 34.05], [-0.73, 7.4, 52.66], [-0.88, 1.06, 52.64], [2.79, 4.88, 53.25], [-2.68, 2.58, 53.29], [-2.65, 3.87, 51.15], [1.57, 4.31, 51.14], [0.87, 1.86, 51.03], [-0.69, 5.5, 51.03], [-0.69, 6.95, 48.95], [-0.42, 1.24, 48.93], [2.85, 4.96, 49.0], [-2.67, 2.43, 49.02], [-2.63, 3.83, 46.91], [1.58, 4.33, 46.9], [0.93, 1.88, 46.9], [-0.7, 5.48, 46.91], [-0.68, 6.92, 44.82], [-0.37, 1.24, 44.82], [2.87, 4.97, 44.82], [-2.65, 2.39, 44.82], [-2.63, 3.83, 42.74], [1.58, 4.33, 42.73], [0.93, 1.88, 42.73], [-0.7, 5.48, 42.74], [-0.65, 6.96, 40.72], [-0.31, 1.26, 40.61], [2.85, 4.99, 40.61], [-2.6, 2.39, 40.68], [-2.67, 3.96, 38.7], [1.66, 4.33, 38.45], [0.92, 1.9, 38.46], [-0.62, 5.45, 38.69], [-0.69, 7.34, 37.1], [-0.78, 1.35, 36.67], [2.89, 5.07, 36.35], [-2.81, 2.73, 36.57], [-6.57, 10.49, 52.66], [-6.72, 4.15, 52.64], [-3.05, 7.97, 53.25], [-8.52, 5.67, 53.29], [-8.49, 6.96, 51.15], [-4.26, 7.4, 51.14], [-4.97, 4.95, 51.03], [-6.52, 8.59, 51.03], [-6.53, 10.04, 48.95], [-6.25, 4.33, 48.93], [-2.99, 8.05, 49.0], [-8.5, 5.52, 49.02], [-8.47, 6.92, 46.91], [-4.26, 7.42, 46.9], [-4.91, 4.97, 46.9], [-6.54, 8.57, 46.91], [-6.52, 10.0, 44.82], [-6.2, 4.33, 44.82], [-2.96, 8.06, 44.82], [-8.48, 5.48, 44.82], [-8.47, 6.92, 42.74], [-4.26, 7.42, 42.73], [-4.91, 4.97, 42.73], [-6.54, 8.57, 42.74], [-6.56, 10.03, 40.69], [-6.32, 4.34, 40.76], [-2.96, 8.05, 40.67], [-8.55, 5.54, 40.57], [-8.49, 6.93, 38.4], [-4.33, 7.43, 38.61], [-5.01, 5.0, 38.7], [-6.59, 8.61, 38.56], [-6.5, 10.4, 36.83], [-6.56, 4.06, 37.01], [-3.03, 7.86, 36.56], [-8.4, 5.54, 36.25]], "relaxed_positions_A": [[-8.76, 5.33, 7.19], [-4.86, 7.44, 7.88], [-6.81, 8.42, 8.36], [-6.81, 10.94, 8.89], [-4.87, 7.65, 10.86], [-4.86, 10.16, 11.34], [-6.81, 10.84, 12.4], [-6.81, 6.93, 12.52], [-6.81, 10.02, 14.53], [-6.81, 7.75, 14.65], [-4.86, 7.03, 15.7], [-4.86, 10.7, 16.23], [-6.81, 7.84, 18.01], [-6.81, 11.5, 18.54], [-4.86, 10.79, 19.59], [-4.86, 8.51, 19.71], [-8.76, 5.42, 21.72], [-4.86, 7.7, 21.84], [-6.81, 8.41, 22.89], [-6.81, 10.93, 23.42], [-4.86, 7.61, 25.2], [-4.86, 10.12, 25.73], [-6.81, 10.84, 26.78], [-6.81, 6.93, 26.9], [-6.81, 10.02, 28.92], [-6.81, 7.75, 29.03], [-4.85, 7.05, 30.07], [-4.87, 10.7, 30.63], [-6.84, 7.93, 32.43], [-6.83, 11.53, 32.99], [-4.91, 10.81, 34.04], [-4.99, 8.54, 34.17], [-4.86, 5.33, 7.19], [-0.97, 7.44, 7.88], [-2.92, 8.42, 8.36], [-6.81, 4.76, 8.89], [-0.98, 7.65, 10.86], [-4.86, 3.98, 11.34], [-6.81, 4.66, 12.4], [-2.92, 6.93, 12.52], [-6.81, 3.84, 14.53], [-2.92, 7.75, 14.65], [-0.97, 7.03, 15.7], [-4.86, 4.52, 16.23], [-2.92, 7.84, 18.01], [-6.81, 5.32, 18.54], [-4.86, 4.61, 19.59], [-0.97, 8.51, 19.71], [-4.86, 5.42, 21.72], [-0.97, 7.7, 21.84], [-2.92, 8.41, 22.89], [-6.81, 4.75, 23.42], [-0.97, 7.61, 25.2], [-4.86, 3.94, 25.73], [-6.81, 4.66, 26.78], [-2.92, 6.93, 26.9], [-6.81, 3.84, 28.92], [-2.92, 7.75, 29.03], [-0.97, 7.07, 30.13], [-4.89, 4.55, 30.57], [-3.0, 7.87, 32.51], [-6.88, 5.38, 32.95], [-4.93, 4.48, 33.52], [-0.97, 8.5, 34.04], [2.92, 5.33, 7.19], [-8.75, 7.44, 7.88], [0.98, 2.24, 8.36], [0.97, 4.76, 8.89], [-8.76, 7.65, 10.86], [-8.76, 10.16, 11.34], [0.97, 4.66, 12.4], [-10.7, 6.93, 12.52], [0.97, 3.84, 14.53], [0.97, 1.57, 14.65], [-8.76, 7.03, 15.7], [-8.76, 10.7, 16.23], [0.97, 1.66, 18.01], [0.97, 5.32, 18.54], [-8.76, 10.79, 19.59], [-8.76, 8.51, 19.71], [2.92, 5.42, 21.72], [-8.76, 7.7, 21.84], [0.97, 2.24, 22.89], [0.97, 4.75, 23.42], [-8.76, 7.61, 25.2], [-8.76, 10.12, 25.73], [0.97, 4.66, 26.78], [-10.7, 6.93, 26.9], [0.97, 3.84, 28.92], [0.97, 1.57, 29.03], [-8.75, 7.0, 30.02], [-8.74, 10.71, 30.63], [-10.59, 7.85, 32.36], [1.04, 5.38, 33.02], [-8.74, 10.72, 34.06], [-8.75, 8.46, 34.14], [-0.97, 5.33, 7.19], [-0.97, 1.26, 7.88], [-2.92, 2.24, 8.36], [-2.92, 4.76, 8.89], [-0.98, 1.47, 10.86], [-0.97, 3.98, 11.34], [-2.92, 4.66, 12.4], [0.97, 6.93, 12.52], [-2.92, 3.84, 14.53], [-2.92, 1.57, 14.65], [-0.97, 0.85, 15.7], [-0.97, 4.52, 16.23], [-2.92, 1.66, 18.01], [-2.92, 5.32, 18.54], [-0.97, 4.61, 19.59], [-0.97, 2.34, 19.71], [-0.97, 5.42, 21.72], [-0.97, 1.52, 21.84], [-2.92, 2.24, 22.89], [-2.92, 4.75, 23.42], [-0.97, 1.43, 25.2], [-0.97, 3.94, 25.73], [-2.92, 4.66, 26.78], [0.97, 6.93, 26.9], [-2.92, 3.84, 28.92], [-2.92, 1.57, 29.03], [-0.97, 0.86, 30.07], [-0.97, 4.54, 30.57], [-2.89, 1.69, 32.38], [-2.94, 5.41, 33.23], [-0.93, 4.52, 33.55], [-0.83, 2.33, 34.04], [-0.74, 7.41, 52.67], [-0.89, 1.07, 52.65], [2.78, 4.89, 53.26], [-2.69, 2.59, 53.3], [-2.66, 3.88, 51.16], [1.56, 4.32, 51.15], [0.86, 1.87, 51.04], [-0.7, 5.51, 51.04], [-0.71, 6.96, 48.96], [-0.43, 1.25, 48.94], [2.84, 4.97, 49.01], [-2.68, 2.44, 49.03], [-2.64, 3.83, 46.92], [1.57, 4.34, 46.91], [0.92, 1.89, 46.91], [-0.71, 5.48, 46.92], [-0.69, 6.92, 44.83], [-0.38, 1.25, 44.83], [2.86, 4.98, 44.83], [-2.66, 2.4, 44.83], [-2.64, 3.83, 42.74], [1.57, 4.34, 42.74], [0.92, 1.89, 42.74], [-0.71, 5.48, 42.74], [-0.66, 6.97, 40.71], [-0.32, 1.26, 40.6], [2.85, 4.99, 40.63], [-2.6, 2.39, 40.7], [-2.66, 3.97, 38.72], [1.66, 4.32, 38.46], [0.91, 1.89, 38.45], [-0.61, 5.45, 38.69], [-0.68, 7.34, 37.08], [-0.75, 1.37, 36.6], [2.89, 5.07, 36.36], [-2.8, 2.75, 36.59], [-6.58, 10.5, 52.67], [-6.73, 4.16, 52.65], [-3.06, 7.98, 53.26], [-8.53, 5.68, 53.3], [-8.5, 6.97, 51.16], [-4.28, 7.41, 51.15], [-4.98, 4.96, 51.04], [-6.54, 8.6, 51.04], [-6.54, 10.05, 48.96], [-6.27, 4.34, 48.94], [-3.0, 8.06, 49.01], [-8.51, 5.52, 49.03], [-8.48, 6.92, 46.92], [-4.27, 7.43, 46.91], [-4.92, 4.98, 46.91], [-6.55, 8.57, 46.92], [-6.53, 10.01, 44.83], [-6.21, 4.34, 44.83], [-2.98, 8.07, 44.83], [-8.49, 5.48, 44.83], [-8.48, 6.92, 42.74], [-4.27, 7.43, 42.74], [-4.92, 4.98, 42.74], [-6.55, 8.57, 42.74], [-6.57, 10.03, 40.68], [-6.33, 4.35, 40.75], [-2.97, 8.06, 40.69], [-8.56, 5.54, 40.59], [-8.5, 6.92, 38.41], [-4.35, 7.43, 38.63], [-5.01, 4.99, 38.7], [-6.6, 8.61, 38.56], [-6.5, 10.35, 36.77], [-6.55, 4.04, 36.97], [-3.03, 7.84, 36.59], [-8.4, 5.53, 36.26]], "largest_force_eV_per_A": 0.031}, "notes_on_the_results": {"warnings": ["The comparison with measurements had no search of the whole zone, and took every spin–orbit shift from r²SCAN, so it doesn't test how the edges of BiCuS₂ are found here."]}, "run_times": ["structure search with the learned potential PET-MAD and D3 (200 atoms): 296 s on 16 vCPUs (AMD EPYC).", "r²SCAN+rVV10 potentials and edges of a bulk crystal in our DFT code, 2 runs (4 to 16 atoms): 5 to 9 s each on 16 vCPUs (AMD EPYC, Intel Xeon).", "HSE06 band edges of a bulk crystal in our DFT code (16 atoms): 8 s on 60 vCPUs (AMD EPYC).", "HSE06 band edges of a bulk crystal in our DFT code (4 atoms): 23 s on 16 vCPUs (Intel Xeon).", "r²SCAN+rVV10 relaxation of a slab in our DFT code, 3 runs (72 to 200 atoms): 46 to 405 s each on 16 vCPUs (AMD EPYC).", "r²SCAN+rVV10 single point of a slab in our DFT code, 3 runs (72 to 200 atoms): 49 to 514 s each on 16 vCPUs (AMD EPYC).", "HSE06 band edges of BiCuS₂, at listed points and over the zone, in our DFT code (16 atoms): 25 s on 16 vCPUs (AMD EPYC).", "HSE06 band edges of BiCuS₂ over the zone, without and with spin–orbit coupling, each started from r²SCAN, in our DFT code (16 atoms): 782 s on 16 vCPUs (Intel Xeon).", "HSE06 band edges of CdS, at listed points and over the zone, in our DFT code (4 atoms): 12 s on 16 vCPUs (AMD EPYC)."]}